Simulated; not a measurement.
{"material": "R3m InGaZnO₄(11-20) on C2/c MgGeO₃(110)", "family": "junctions of semiconductors and insulators", "design": {"substrate": "MgGeO3", "film": "InGaZnO4", "fit": 1}, "method": "One abrupt interface between two stoichiometric slabs in vacuum, at 0 K, with the film strained to the substrate. Indices are on the axes of each space group's standard setting. Each crystal was relaxed beforehand in r²SCAN+rVV10 in VASP. The learned potential PET-MAD ranked its faces and endings, and with D3 chose the arrangement, and but for magnetic metals and some other magnets set the film's thinning and inner displacements and each slab's far face, which DFT holds as they are. r²SCAN+rVV10 in our DFT code (PAW, 480 eV, dipole correction) relaxed up to 6 Å on each side of the interface, and the same atoms of each slab alone, for up to three pairs of endings. The values are those of the pair with the highest work of separation less the cost of its two cuts, which is the potential's less what the bare slabs gain in DFT. Band edges are those of the unstrained bulk crystals in HSE06, plus any spin–orbit shift from r²SCAN in VASP, lined up by the atoms' potentials in each slab's middle, and followed to the interface along any field there.", "check_against_measurements": {"summary": "The valence offsets were compared with published measurements on 103 pairs, whatever face was measured, and the conduction offsets on 40, many of them derived from measured gaps. They were 0.91 and 0.93 eV off (root mean square). Half of the valence offsets were within 0.38 eV, but 19 missed by over 1 eV, and the worst by 3.9 eV. Sorted afterwards, those with a face that is said to be made neutral by a partly filled plane, or with a warning of a field, did no better than predicting no change, and those with a gap of over 6 eV were about 1.2 eV off. The work and the dipole are unchecked. About a fifth of the library was added after this comparison: most of its magnets, ordered alloys and semimetals, every crystal of over 24 atoms, and those with Pr, Nd or a noble gas.", "properties": {"valence offset": {"bar": "missed, with a mean error in a change of 0.92 eV, against a bar of 0.35 and 1.76 for predicting no change", "least_change_taken_as_resolved": "0.95 eV"}, "conduction offset": {"bar": "missed, with a mean error in a change of 0.70 eV, against a bar of 0.35 and 1.42 for predicting no change", "least_change_taken_as_resolved": "0.95 eV"}}}, "known_limit": "Our DFT code often warns that a k-mesh, which is shifted off Γ, lacks the crystal's symmetry. For 107 bulk crystals with that warning, the HSE06 gaps were within 0.1 eV of VASP's. Its effect on the slabs is untested.", "warnings": ["InGaZnO₄ is a small ordered cell, which stands for a crystal whose mixed atoms are usually disordered. Its gap and band edges may differ from a random one's by a few tenths of an eV.", "Nothing tests how far the two crystals would react in time, or whether this interface could be grown. Other faces, endings or oxygen contents can give very different values."], "caution": "Some of these results are doubtful; see the notes after them.", "substrate": {"formula": "MgGeO3", "space_group": "C2/c", "lattice_lengths_A": [9.559, 8.865, 5.145], "face": "(110)", "cells_in_the_ending": 1, "outer_planes_before_relaxing": "O, MgO at 0.6 Å, GeO at 1.2 Å, MgO at 1.6 Å", "on_the_relaxed_bare_face": "each element's outermost atom lies at a depth of 0.0 Å for O, 0.7 Å for Mg and 1.0 Å for Ge", "hse06_gap_eV": 4.59, "r2scan_rvv10_gap_without_spin_orbit_coupling_eV": 3.4, "spin_orbit_coupling_included": true, "bare_ionisation_energy_eV": 8.16, "bare_electron_affinity_eV": 3.58}, "film": {"formula": "InGaZnO4", "space_group": "R3m", "lattice_lengths_A": [3.31, 3.31, 25.721], "face": "(11-20)", "cells_in_the_ending": 1, "outer_planes_before_relaxing": "InGaZnO₄, InGaZnO₄ at 1.7 Å", "on_the_relaxed_bare_face": "each element's outermost atom lies at a depth of 0.0 Å for O, 0.2 Å for In, 0.3 Å for Ga and 0.4 Å for Zn", "note": "The lattice lengths are the unstrained crystal's, and the bare levels the strained film's.", "hse06_gap_eV": 2.99, "r2scan_rvv10_gap_without_spin_orbit_coupling_eV": 1.71, "spin_orbit_coupling_included": true, "bare_ionisation_energy_eV": 7.18, "bare_electron_affinity_eV": 4.19}, "fit": "2 cells of InGaZnO₄(11-20) on 3 of MgGeO₃(110), with [1-10-1] along [1-1-2], in 99.7 Å² and 334 atoms; the film is strained by +4.4% and −2.9% in the plane and −0.3% along its normal", "values": {"valence_offset_eV": 0.81, "conduction_offset_eV": -0.79, "work_of_separation_J_per_m2": 1.11, "shortest_distance_across_A": 1.9, "interface_dipole_eV": -0.18, "alignment": "straddling (type I), with the lower conduction edge in InGaZnO₄ and the higher valence edge in InGaZnO₄"}, "standard_errors": {}, "definitions": {"valence_offset_eV": "The film's valence edge less the substrate's.", "conduction_offset_eV": "The film's conduction edge less the substrate's.", "work_of_separation_J_per_m2": "The energy to part the interface into two relaxed slabs, with the film still strained.", "shortest_distance_across_A": "The shortest distance between an atom of the substrate and one of the film.", "interface_dipole_eV": "How far joining raises the film's levels against the substrate's, from where a common vacuum level puts them."}, "search": ["the learned potential PET-MAD, with D3's dispersion, relaxed 32 placings, and has a work of separation of 1.08 J/m² for this one", "MgGeO₃ ends, before relaxing and in one cell of its face, in O, MgO at 0.6 Å, GeO at 1.2 Å, MgO at 1.6 Å", "InGaZnO₄ ends, before relaxing and in one cell of its face, in InGaZnO₄, InGaZnO₄ at 1.7 Å"], "other_endings": [], "bonding": "shortest distance across 1.90 Å (Ga–O, the film's atom first); contacts within 1.17 times their covalent radii and 0.7 Å of both atoms' shortest: Ga–O 1.0 per nm² at 1.90 Å, O–Mg 4.0 per nm² at 1.97–2.17 Å, Zn–O 1.0 per nm² at 2.05 Å, In–O 1.0 per nm² at 2.16 Å", "structure": {"cell_A": [[-6.012, 6.461, 0.0], [-9.424, -6.461, 0.0], [0.0, 0.0, 50.4]], "symbols": "O Mg O Ge O Mg O O Ge O O Ge O O Mg O Ge O Mg O O Mg O Ge O Mg O O Ge O O Ge O O Mg O Ge O Mg O O Mg O Ge O Mg O O Ge O O Ge O O Mg O Ge O Mg O O Mg O Ge O Mg O O Ge O O Ge O O Mg O Ge O Mg O O Mg O Ge O Mg O O Ge O O Ge O O Mg O Ge O Mg O O Mg O Ge O Mg O O Ge O O Ge O O Mg O Ge O Mg O O Mg O Ge O Mg O O Ge O O Ge O O Mg O Ge O Mg O O Mg O Ge O Mg O O Ge O O Ge O O Mg O Ge O Mg O O Mg O Ge O Mg O O Ge O O Ge O O Mg O Ge O Mg O Zn In Ga O O O O Zn In Ga O O O O Zn In Ga O O O O Zn In Ga O O O O Zn In Ga O O O O Zn In Ga O O O O Zn In Ga O O O O Zn In Ga O O O O Zn In Ga O O O O Zn In Ga O O O O Zn In Ga O O O O Zn In Ga O O O O Zn In Ga O O O O Zn In Ga O O O O Zn In Ga O O O O Zn In Ga O O O O Zn In Ga O O O O Zn In Ga O O O O Zn In Ga O O O O Zn In Ga O O O O Zn In Ga O O O O Zn In Ga O O O O", "substrate_atoms": 180, "positions_from_the_learned_potential_A": [[-0.71, -0.14, 6.59], [-6.56, 1.53, 7.25], [-7.31, 3.43, 7.22], [-6.63, 4.98, 7.62], [-8.28, 1.02, 7.95], [-8.94, 2.86, 8.38], [-4.04, -1.76, 8.2], [-5.54, 1.97, 8.89], [-3.2, -0.35, 8.98], [-1.51, -1.0, 9.18], [-7.99, 2.82, 10.19], [-6.3, 2.24, 10.39], [-9.06, -0.06, 10.51], [-4.57, -2.8, 11.07], [-6.48, 5.56, 11.14], [-6.4, 0.99, 11.59], [-8.89, 3.4, 11.64], [-8.14, 4.87, 12.05], [-8.17, 0.2, 12.35], [-8.98, 2.1, 12.77], [-4.77, -0.58, 13.1], [-5.59, 1.31, 13.53], [-6.48, 3.11, 13.82], [-4.87, -1.88, 14.26], [-7.35, 0.52, 14.26], [-8.17, 2.4, 14.68], [-3.17, -2.15, 14.82], [-9.85, 1.5, 15.34], [-2.3, -0.72, 15.49], [-6.61, 5.17, 15.73], [-7.15, 2.42, 16.59], [-5.45, 1.85, 16.83], [-3.05, -0.37, 16.99], [-9.73, 3.29, 17.51], [-4.73, -1.26, 17.65], [-5.54, 0.62, 18.06], [-8.02, 3.01, 18.06], [-7.27, 4.49, 18.5], [-2.15, -0.18, 18.8], [-8.12, 1.72, 19.22], [-3.91, -0.96, 19.55], [-9.87, 0.93, 19.98], [-5.63, 2.72, 20.23], [-4.0, -2.26, 20.71], [-6.49, 0.14, 20.73], [-7.3, 2.03, 21.15], [-8.32, 3.96, 21.27], [-9.0, 1.2, 21.82], [-7.46, 5.38, 21.95], [-4.88, -1.67, 22.17], [-6.25, 2.14, 23.06], [-9.74, 1.52, 23.33], [-2.14, -0.72, 23.47], [-8.91, 2.98, 24.01], [-3.76, -1.57, 24.29], [-9.86, 0.12, 24.33], [-7.2, 2.63, 24.55], [-6.38, 4.07, 25.04], [-1.15, -0.47, 25.25], [-7.51, 1.17, 25.36], [-11.0, -0.14, 6.59], [-10.83, -4.93, 7.25], [-11.59, -3.03, 7.22], [-10.91, -1.48, 7.62], [-3.13, 1.02, 7.95], [-3.79, 2.86, 8.38], [-4.91, 4.7, 8.2], [-9.82, -4.49, 8.89], [-13.49, -0.35, 8.98], [-11.8, -1.0, 9.18], [-2.85, 2.82, 10.19], [-10.58, -4.22, 10.39], [-3.92, -0.06, 10.51], [-5.44, 3.66, 11.07], [-10.76, -0.9, 11.14], [-1.26, 0.99, 11.59], [-3.75, 3.4, 11.64], [-12.42, -1.6, 12.05], [-3.02, 0.2, 12.35], [-3.84, 2.1, 12.77], [-5.64, 5.88, 13.1], [-9.87, -5.15, 13.53], [-10.76, -3.35, 13.82], [-5.73, 4.58, 14.26], [-2.2, 0.52, 14.26], [-3.02, 2.4, 14.68], [-4.03, 4.31, 14.82], [-4.7, 1.5, 15.34], [-12.59, -0.72, 15.49], [-10.88, -1.29, 15.73], [-11.43, -4.04, 16.59], [-9.73, -4.61, 16.83], [-13.34, -0.37, 16.99], [-4.58, 3.29, 17.51], [-5.59, 5.2, 17.65], [-9.82, -5.84, 18.06], [-2.88, 3.01, 18.06], [-11.55, -1.97, 18.5], [-12.44, -0.18, 18.8], [-2.97, 1.72, 19.22], [-14.2, -0.96, 19.55], [-4.73, 0.93, 19.98], [-9.92, -3.74, 20.21], [-4.89, 4.18, 20.67], [-1.34, 0.15, 20.73], [-2.15, 2.03, 21.14], [-12.63, -2.53, 21.28], [-3.84, 1.17, 21.82], [-11.74, -1.11, 21.96], [-5.77, 4.77, 22.12], [-10.53, -4.33, 23.02], [-4.6, 1.45, 23.33], [-12.43, -0.93, 23.52], [-3.69, 2.83, 24.12], [-4.8, 4.74, 23.92], [-4.78, 0.17, 24.47], [-11.39, -3.84, 24.53], [-10.6, -2.4, 25.13], [-11.44, -0.49, 25.27], [-1.47, 1.41, 25.65], [-5.85, -0.14, 6.59], [-11.7, 1.53, 7.25], [-6.44, -3.03, 7.22], [-5.77, -1.48, 7.62], [-13.42, 1.02, 7.95], [-8.07, -3.6, 8.38], [-9.19, -1.76, 8.2], [-10.68, 1.97, 8.89], [-8.35, -0.35, 8.98], [-6.66, -1.0, 9.18], [-7.13, -3.64, 10.19], [-11.45, 2.24, 10.39], [-14.21, -0.06, 10.51], [-9.71, -2.8, 11.07], [-5.61, -0.9, 11.14], [-11.55, 0.99, 11.59], [-8.03, -3.06, 11.64], [-7.27, -1.6, 12.05], [-13.31, 0.2, 12.35], [-8.12, -4.36, 12.77], [-9.92, -0.58, 13.1], [-10.74, 1.31, 13.53], [-5.62, -3.35, 13.82], [-10.01, -1.88, 14.26], [-12.49, 0.52, 14.26], [-7.3, -4.06, 14.68], [-8.31, -2.15, 14.82], [-8.98, -4.96, 15.34], [-7.44, -0.72, 15.49], [-5.74, -1.29, 15.73], [-6.29, -4.04, 16.59], [-10.6, 1.85, 16.83], [-8.19, -0.37, 16.99], [-8.86, -3.17, 17.51], [-9.87, -1.26, 17.65], [-10.69, 0.62, 18.06], [-7.16, -3.45, 18.06], [-6.41, -1.97, 18.5], [-7.3, -0.18, 18.8], [-7.25, -4.74, 19.22], [-9.05, -0.96, 19.55], [-9.0, -5.53, 19.98], [-10.77, 2.74, 20.26], [-9.15, -2.29, 20.65], [-11.64, 0.14, 20.76], [-12.43, 2.03, 21.15], [-7.46, -2.56, 21.21], [-8.1, -5.29, 21.79], [-6.57, -1.14, 21.89], [-10.06, -1.72, 22.1], [-11.45, 2.15, 23.12], [-8.84, -5.01, 23.3], [-7.39, -0.92, 23.37], [-8.02, -3.56, 24.05], [-9.12, -1.7, 23.89], [-14.9, 0.09, 24.33], [-6.32, -3.76, 24.61], [-5.55, -2.28, 25.12], [-6.57, -0.48, 25.06], [-12.22, 1.34, 25.65], [-7.94, 0.91, 43.43], [-9.85, -4.28, 43.56], [-13.08, 0.89, 43.53], [-14.78, 0.14, 43.67], [-11.97, -0.57, 43.73], [-7.82, -3.85, 43.81], [-7.19, -0.79, 43.71], [-10.72, -0.61, 42.13], [-7.72, -2.3, 42.17], [-10.58, 2.57, 42.07], [-12.11, 1.49, 41.99], [-9.44, 0.93, 42.16], [-10.35, -5.45, 41.84], [-9.85, -2.46, 42.16], [-8.41, 0.99, 40.4], [-10.13, -3.86, 40.4], [-12.95, 1.0, 40.39], [-14.44, -0.17, 40.41], [-11.82, -0.71, 40.45], [-7.98, -3.77, 40.43], [-7.58, -0.81, 40.43], [-10.78, -0.66, 38.77], [-7.74, -2.29, 38.77], [-10.58, 2.61, 38.77], [-12.15, 1.52, 38.77], [-9.53, 0.92, 38.77], [-10.3, -5.37, 38.77], [-9.89, -2.45, 38.77], [-8.43, 0.95, 37.12], [-10.09, -3.9, 37.12], [-12.94, 1.0, 37.12], [-14.5, -0.09, 37.12], [-11.89, -0.7, 37.12], [-7.94, -3.76, 37.12], [-7.54, -0.83, 37.12], [-10.78, -0.66, 35.47], [-7.74, -2.29, 35.47], [-10.58, 2.61, 35.47], [-12.15, 1.52, 35.47], [-9.53, 0.92, 35.47], [-10.3, -5.37, 35.47], [-9.89, -2.45, 35.47], [-8.43, 0.95, 33.82], [-10.09, -3.9, 33.82], [-12.94, 1.0, 33.82], [-14.5, -0.09, 33.82], [-11.89, -0.7, 33.82], [-7.94, -3.76, 33.82], [-7.54, -0.83, 33.82], [-10.78, -0.66, 32.17], [-7.74, -2.29, 32.17], [-10.58, 2.61, 32.17], [-12.15, 1.52, 32.17], [-9.53, 0.92, 32.17], [-10.3, -5.37, 32.17], [-9.89, -2.45, 32.17], [-8.41, 0.95, 30.53], [-10.06, -3.89, 30.53], [-12.96, 1.02, 30.52], [-14.52, -0.05, 30.53], [-11.87, -0.68, 30.51], [-7.93, -3.74, 30.51], [-7.53, -0.82, 30.48], [-10.78, -0.61, 28.81], [-7.71, -2.32, 28.74], [-10.55, 2.47, 28.91], [-12.14, 1.44, 28.87], [-9.4, 0.85, 28.75], [-10.33, -5.33, 28.88], [-9.85, -2.36, 28.86], [-7.96, 0.85, 27.34], [-10.19, -3.82, 27.28], [-13.15, 0.96, 27.26], [-14.53, -0.33, 27.28], [-11.91, -0.66, 27.18], [-8.1, -3.85, 27.25], [-7.05, -0.89, 27.04], [-12.66, -2.32, 43.43], [-5.14, -1.05, 43.56], [-8.37, 4.12, 43.53], [-10.06, 3.37, 43.67], [-7.25, 2.66, 43.73], [-3.11, -0.62, 43.81], [-2.48, 2.44, 43.71], [-6.01, 2.62, 42.13], [-3.01, 0.93, 42.17], [-5.86, 5.8, 42.07], [-7.4, 4.72, 41.99], [-4.73, 4.16, 42.16], [-5.64, -2.22, 41.84], [-5.13, 0.78, 42.16], [-13.12, -2.24, 40.4], [-5.42, -0.63, 40.4], [-8.24, 4.23, 40.39], [-9.73, 3.06, 40.41], [-7.11, 2.52, 40.45], [-3.27, -0.54, 40.43], [-2.87, 2.42, 40.43], [-6.07, 2.57, 38.77], [-3.02, 0.94, 38.77], [-5.87, 5.84, 38.77], [-7.44, 4.75, 38.77], [-4.82, 4.15, 38.77], [-5.58, -2.14, 38.77], [-5.18, 0.78, 38.77], [-13.14, -2.28, 37.12], [-5.38, -0.67, 37.12], [-8.23, 4.23, 37.12], [-9.79, 3.14, 37.12], [-7.18, 2.53, 37.12], [-3.23, -0.53, 37.12], [-2.83, 2.4, 37.12], [-6.07, 2.57, 35.47], [-3.02, 0.94, 35.47], [-5.87, 5.84, 35.47], [-7.44, 4.75, 35.47], [-4.82, 4.15, 35.47], [-5.58, -2.14, 35.47], [-5.18, 0.78, 35.47], [-13.14, -2.28, 33.82], [-5.38, -0.67, 33.82], [-8.23, 4.23, 33.82], [-9.79, 3.14, 33.82], [-7.18, 2.53, 33.82], [-3.23, -0.53, 33.82], [-2.83, 2.4, 33.82], [-6.07, 2.57, 32.17], [-3.02, 0.94, 32.17], [-5.87, 5.84, 32.17], [-7.44, 4.75, 32.17], [-4.82, 4.15, 32.17], [-5.58, -2.14, 32.17], [-5.18, 0.78, 32.17], [-13.09, -2.23, 30.6], [-5.39, -0.7, 30.52], [-8.23, 4.24, 30.52], [-9.74, 3.07, 30.54], [-7.14, 2.52, 30.51], [-3.26, -0.5, 30.55], [-2.8, 2.44, 30.6], [-5.92, 2.44, 28.95], [-3.02, 1.11, 28.92], [-5.95, 5.86, 28.9], [-7.62, 4.93, 28.87], [-4.95, 4.12, 29.1], [-5.63, -2.29, 29.06], [-5.0, 0.55, 28.64], [-13.18, -2.06, 27.61], [-4.95, -1.31, 27.29], [-8.18, 3.98, 27.34], [-9.9, 3.28, 27.42], [-7.08, 2.57, 27.45], [-2.85, -1.17, 26.21], [-2.86, 2.72, 27.54]], "relaxed_positions_A": [[-0.71, -0.14, 6.59], [-6.56, 1.53, 7.25], [-7.31, 3.43, 7.22], [-6.63, 4.98, 7.62], [-8.28, 1.02, 7.95], [-8.94, 2.86, 8.38], [-4.04, -1.76, 8.2], [-5.54, 1.97, 8.89], [-3.2, -0.35, 8.98], [-1.51, -1.0, 9.18], [-7.99, 2.82, 10.19], [-6.3, 2.24, 10.39], [-9.06, -0.06, 10.51], [-4.57, -2.8, 11.07], [-6.48, 5.56, 11.14], [-6.4, 0.99, 11.59], [-8.89, 3.4, 11.64], [-8.14, 4.87, 12.05], [-8.17, 0.2, 12.35], [-8.98, 2.1, 12.77], [-4.77, -0.58, 13.1], [-5.59, 1.31, 13.53], [-6.48, 3.11, 13.82], [-4.87, -1.88, 14.26], [-7.35, 0.52, 14.26], [-8.17, 2.4, 14.68], [-3.17, -2.15, 14.82], [-9.85, 1.5, 15.34], [-2.3, -0.72, 15.49], [-6.61, 5.17, 15.73], [-7.15, 2.42, 16.59], [-5.45, 1.85, 16.83], [-3.05, -0.37, 16.99], [-9.73, 3.29, 17.51], [-4.73, -1.26, 17.65], [-5.54, 0.62, 18.06], [-8.02, 3.01, 18.06], [-7.27, 4.49, 18.5], [-2.15, -0.18, 18.8], [-8.12, 1.72, 19.22], [-3.91, -0.96, 19.55], [-9.87, 0.93, 19.98], [-5.63, 2.72, 20.23], [-4.0, -2.26, 20.72], [-6.49, 0.14, 20.73], [-7.3, 2.03, 21.15], [-8.32, 3.95, 21.28], [-9.0, 1.2, 21.82], [-7.46, 5.38, 21.96], [-4.88, -1.67, 22.17], [-6.25, 2.14, 23.06], [-9.74, 1.51, 23.33], [-2.13, -0.72, 23.47], [-8.91, 2.99, 24.01], [-3.76, -1.57, 24.28], [-9.85, 0.12, 24.34], [-7.2, 2.63, 24.56], [-6.38, 4.07, 25.05], [-1.14, -0.47, 25.26], [-7.51, 1.16, 25.36], [-11.0, -0.14, 6.59], [-10.83, -4.93, 7.25], [-11.59, -3.03, 7.22], [-10.91, -1.48, 7.62], [-3.13, 1.02, 7.95], [-3.79, 2.86, 8.38], [-4.91, 4.7, 8.2], [-9.82, -4.49, 8.89], [-13.49, -0.35, 8.98], [-11.8, -1.0, 9.18], [-2.85, 2.82, 10.19], [-10.58, -4.22, 10.39], [-3.92, -0.06, 10.51], [-5.44, 3.66, 11.07], [-10.76, -0.9, 11.14], [-1.26, 0.99, 11.59], [-3.75, 3.4, 11.64], [-12.42, -1.6, 12.05], [-3.02, 0.2, 12.35], [-3.84, 2.1, 12.77], [-5.64, 5.88, 13.1], [-9.87, -5.15, 13.53], [-10.76, -3.35, 13.82], [-5.73, 4.58, 14.26], [-2.2, 0.52, 14.26], [-3.02, 2.4, 14.68], [-4.03, 4.31, 14.82], [-4.7, 1.5, 15.34], [-12.59, -0.72, 15.49], [-10.88, -1.29, 15.73], [-11.43, -4.04, 16.59], [-9.73, -4.61, 16.83], [-13.34, -0.37, 16.99], [-4.58, 3.29, 17.51], [-5.59, 5.2, 17.65], [-9.82, -5.84, 18.06], [-2.88, 3.01, 18.06], [-11.55, -1.97, 18.5], [-12.44, -0.18, 18.8], [-2.97, 1.72, 19.22], [-14.2, -0.96, 19.55], [-4.73, 0.93, 19.98], [-9.91, -3.74, 20.21], [-4.89, 4.18, 20.67], [-1.34, 0.15, 20.73], [-2.15, 2.03, 21.14], [-12.63, -2.53, 21.28], [-3.84, 1.17, 21.82], [-11.74, -1.11, 21.96], [-5.77, 4.77, 22.13], [-10.52, -4.33, 23.02], [-4.6, 1.45, 23.33], [-12.42, -0.93, 23.53], [-3.69, 2.83, 24.12], [-4.8, 4.74, 23.93], [-4.78, 0.18, 24.47], [-11.39, -3.84, 24.54], [-10.59, -2.4, 25.14], [-11.44, -0.49, 25.27], [-1.47, 1.41, 25.66], [-5.85, -0.14, 6.59], [-11.7, 1.53, 7.25], [-6.44, -3.03, 7.22], [-5.77, -1.48, 7.62], [-13.42, 1.02, 7.95], [-8.07, -3.6, 8.38], [-9.19, -1.76, 8.2], [-10.68, 1.97, 8.89], [-8.35, -0.35, 8.98], [-6.66, -1.0, 9.18], [-7.13, -3.64, 10.19], [-11.45, 2.24, 10.39], [-14.21, -0.06, 10.51], [-9.71, -2.8, 11.07], [-5.61, -0.9, 11.14], [-11.55, 0.99, 11.59], [-8.03, -3.06, 11.64], [-7.27, -1.6, 12.05], [-13.31, 0.2, 12.35], [-8.12, -4.36, 12.77], [-9.92, -0.58, 13.1], [-10.74, 1.31, 13.53], [-5.62, -3.35, 13.82], [-10.01, -1.88, 14.26], [-12.49, 0.52, 14.26], [-7.3, -4.06, 14.68], [-8.31, -2.15, 14.82], [-8.98, -4.96, 15.34], [-7.44, -0.72, 15.49], [-5.74, -1.29, 15.73], [-6.29, -4.04, 16.59], [-10.6, 1.85, 16.83], [-8.19, -0.37, 16.99], [-8.86, -3.17, 17.51], [-9.87, -1.26, 17.65], [-10.69, 0.62, 18.06], [-7.16, -3.45, 18.06], [-6.41, -1.97, 18.5], [-7.3, -0.18, 18.8], [-7.25, -4.74, 19.22], [-9.05, -0.96, 19.55], [-9.0, -5.53, 19.98], [-10.76, 2.74, 20.26], [-9.15, -2.29, 20.66], [-11.64, 0.14, 20.76], [-12.43, 2.03, 21.15], [-7.46, -2.56, 21.21], [-8.1, -5.29, 21.79], [-6.57, -1.15, 21.89], [-10.05, -1.72, 22.11], [-11.45, 2.14, 23.13], [-8.84, -5.01, 23.31], [-7.39, -0.92, 23.37], [-8.02, -3.56, 24.06], [-9.12, -1.7, 23.89], [-14.89, 0.09, 24.34], [-6.31, -3.75, 24.61], [-5.55, -2.28, 25.13], [-6.57, -0.47, 25.06], [-12.21, 1.35, 25.66], [-7.95, 0.91, 43.43], [-9.85, -4.28, 43.55], [-13.08, 0.89, 43.52], [-14.78, 0.14, 43.67], [-11.97, -0.57, 43.72], [-7.82, -3.85, 43.8], [-7.19, -0.79, 43.7], [-10.73, -0.61, 42.13], [-7.73, -2.3, 42.16], [-10.58, 2.57, 42.07], [-12.12, 1.49, 41.99], [-9.44, 0.93, 42.16], [-10.35, -5.45, 41.83], [-9.85, -2.46, 42.16], [-8.41, 0.99, 40.39], [-10.14, -3.86, 40.39], [-12.95, 1.0, 40.39], [-14.45, -0.17, 40.41], [-11.83, -0.71, 40.45], [-7.98, -3.77, 40.43], [-7.58, -0.81, 40.42], [-10.79, -0.66, 38.77], [-7.74, -2.29, 38.77], [-10.59, 2.61, 38.77], [-12.15, 1.52, 38.77], [-9.54, 0.92, 38.77], [-10.3, -5.37, 38.77], [-9.9, -2.45, 38.77], [-8.43, 0.95, 37.12], [-10.1, -3.9, 37.12], [-12.94, 1.0, 37.12], [-14.51, -0.09, 37.12], [-11.89, -0.7, 37.12], [-7.94, -3.76, 37.12], [-7.54, -0.83, 37.12], [-10.79, -0.66, 35.47], [-7.74, -2.29, 35.47], [-10.59, 2.61, 35.47], [-12.15, 1.52, 35.47], [-9.54, 0.92, 35.47], [-10.3, -5.37, 35.47], [-9.9, -2.45, 35.47], [-8.43, 0.95, 33.82], [-10.1, -3.9, 33.82], [-12.94, 1.0, 33.82], [-14.51, -0.09, 33.82], [-11.89, -0.7, 33.82], [-7.94, -3.76, 33.82], [-7.54, -0.83, 33.82], [-10.79, -0.66, 32.17], [-7.74, -2.29, 32.17], [-10.59, 2.61, 32.17], [-12.15, 1.52, 32.17], [-9.54, 0.92, 32.17], [-10.3, -5.37, 32.17], [-9.9, -2.45, 32.17], [-8.4, 0.95, 30.53], [-10.06, -3.89, 30.53], [-12.96, 1.02, 30.52], [-14.53, -0.05, 30.53], [-11.88, -0.68, 30.51], [-7.94, -3.74, 30.51], [-7.54, -0.83, 30.47], [-10.78, -0.61, 28.81], [-7.72, -2.32, 28.74], [-10.56, 2.46, 28.91], [-12.14, 1.44, 28.87], [-9.4, 0.85, 28.75], [-10.34, -5.33, 28.87], [-9.85, -2.36, 28.86], [-7.97, 0.86, 27.34], [-10.19, -3.81, 27.27], [-13.15, 0.96, 27.26], [-14.54, -0.32, 27.28], [-11.92, -0.67, 27.18], [-8.1, -3.85, 27.26], [-7.06, -0.89, 27.04], [-12.66, -2.32, 43.43], [-5.14, -1.05, 43.55], [-8.37, 4.13, 43.52], [-10.07, 3.37, 43.67], [-7.26, 2.66, 43.72], [-3.11, -0.62, 43.8], [-2.48, 2.44, 43.7], [-6.01, 2.62, 42.13], [-3.02, 0.93, 42.16], [-5.87, 5.8, 42.07], [-7.4, 4.72, 41.99], [-4.73, 4.16, 42.16], [-5.64, -2.22, 41.83], [-5.14, 0.78, 42.16], [-13.12, -2.24, 40.39], [-5.43, -0.63, 40.39], [-8.24, 4.23, 40.39], [-9.73, 3.06, 40.41], [-7.12, 2.52, 40.45], [-3.27, -0.54, 40.43], [-2.87, 2.42, 40.42], [-6.07, 2.57, 38.77], [-3.03, 0.94, 38.77], [-5.88, 5.84, 38.77], [-7.44, 4.75, 38.77], [-4.82, 4.15, 38.77], [-5.59, -2.14, 38.77], [-5.19, 0.78, 38.77], [-13.14, -2.28, 37.12], [-5.38, -0.67, 37.12], [-8.23, 4.23, 37.12], [-9.8, 3.14, 37.12], [-7.18, 2.53, 37.12], [-3.23, -0.53, 37.12], [-2.83, 2.4, 37.12], [-6.07, 2.57, 35.47], [-3.03, 0.94, 35.47], [-5.88, 5.84, 35.47], [-7.44, 4.75, 35.47], [-4.82, 4.15, 35.47], [-5.59, -2.14, 35.47], [-5.19, 0.78, 35.47], [-13.14, -2.28, 33.82], [-5.38, -0.67, 33.82], [-8.23, 4.23, 33.82], [-9.8, 3.14, 33.82], [-7.18, 2.53, 33.82], [-3.23, -0.53, 33.82], [-2.83, 2.4, 33.82], [-6.07, 2.57, 32.17], [-3.03, 0.94, 32.17], [-5.88, 5.84, 32.17], [-7.44, 4.75, 32.17], [-4.82, 4.15, 32.17], [-5.59, -2.14, 32.17], [-5.19, 0.78, 32.17], [-13.09, -2.24, 30.6], [-5.39, -0.7, 30.52], [-8.24, 4.23, 30.52], [-9.74, 3.07, 30.54], [-7.14, 2.52, 30.51], [-3.26, -0.51, 30.55], [-2.81, 2.44, 30.6], [-5.91, 2.43, 28.95], [-3.02, 1.1, 28.92], [-5.95, 5.86, 28.9], [-7.62, 4.93, 28.87], [-4.96, 4.13, 29.11], [-5.63, -2.29, 29.06], [-5.01, 0.55, 28.64], [-13.19, -2.07, 27.6], [-4.95, -1.31, 27.29], [-8.18, 3.98, 27.35], [-9.89, 3.28, 27.42], [-7.08, 2.57, 27.46], [-2.85, -1.17, 26.21], [-2.87, 2.72, 27.54]], "largest_force_eV_per_A": 0.017}, "notes_on_the_results": {"warnings": ["The joined cell has rearranged, moving an atom of O in InGaZnO₄ by 1.2 Å, and another search could end elsewhere."]}, "run_times": ["structure search with the learned potential PET-MAD and D3 (334 atoms): 1,006 s on 16 vCPUs (AMD EPYC).", "r²SCAN+rVV10 potentials and edges of a bulk crystal in our DFT code, 2 runs (7 to 20 atoms): 7 s each on 16 vCPUs (AMD EPYC).", "HSE06 band edges of a bulk crystal in our DFT code, 2 runs (7 to 20 atoms): 10 s each on 16 vCPUs (AMD EPYC).", "r²SCAN+rVV10 relaxation of a slab in our DFT code, 3 runs (154 to 334 atoms): 123 to 573 s each on 16 vCPUs (Intel Xeon).", "r²SCAN+rVV10 single point of a slab in our DFT code (334 atoms): 300 s on 60 vCPUs (Intel Xeon).", "r²SCAN+rVV10 single point of a slab in our DFT code, 2 runs (154 to 180 atoms): 167 to 207 s each on 16 vCPUs (Intel Xeon)."]}